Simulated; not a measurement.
{"formula": "MnGa5", "space_group": "I4/mcm", "property": "magnetic ground state among collinear orders", "method": {"name": "r²SCAN", "program": "dft", "known_error": "On metals of V to Ni other than oxides and halides in our tests, it told rightly whether a magnet has a net moment or is an antiferromagnet in 82 of 96, made strong magnets' net moments 14% too large on average, and gave moments to 13 of 22 that have no magnetic order. Its competing phases and elements may have used one too. Put on one zero, their energies agreed within 0.13 meV per atom in nine of ten, but about one magnetic run in fifty ended in another state."}, "notes": ["The moments are spins alone, and a site's is that within a sphere whose radius is about 0.4 of its atom's shortest bond.", "A label such as Ga1 counts that element's sites, in the structure's order.", "r²SCAN can give a metal moments that are too large, or that the real one lacks, and can choose the wrong order."], "caution": "Some of these results are doubtful; see the notes after them.", "structure": {"cell": {"a": 6.44, "c": 9.763}, "sites": [["Mn", "4a", 0, 0, 0.25], ["Ga", "4c", 0, 0, 0], ["Ga", "16l", 0.1541, 0.6541, 0.143]], "relaxed_in": "r²SCAN", "starting_structure": "a guess, made by putting other elements into another crystal's structure, and relaxing or resizing it with learned potentials"}, "values": {"magnetic_order": "antiferromagnetic", "kind_of_order_is_decided_in_this_method": true, "net_moment_μB_per_formula_unit": 0.0, "site_moments_μB": {"Mn": [2.92, -2.92], "Ga1": [0.05, -0.05]}, "list_of_orders": [{"order": "the ground state's order (spins opposed in all of the Mn–Mn pairs at 4.54 Å and none at 4.87 Å)", "energy_meV_per_magnetic_atom": -61}, {"order": "spins opposed in half of the Mn–Mn pairs at 4.54 Å and none at 4.87 Å", "energy_meV_per_magnetic_atom": -22}, {"order": "spins opposed in half of the Mn–Mn pairs at 4.54 Å and all at 4.87 Å", "energy_meV_per_magnetic_atom": -19.3}, {"order": "spins opposed in all of the Mn–Mn pairs at 4.54 Å and all at 4.87 Å", "energy_meV_per_magnetic_atom": -11.4}, {"order": "parallel spins", "energy_meV_per_magnetic_atom": 0}]}, "ground_state": {"method": "r²SCAN", "program": "dft", "energy_above_hull_meV_per_atom": 89}, "notes_on_the_results": {"notes": ["By their coarse meshes of k-points, the list's energies can be several meV off.", "Spins are opposed in all of the Mn–Mn pairs at 4.55 Å and in none at 4.88 Å. The spins form alternating (100) layers, 3.2 Å apart.", "This is the lowest state found from eight collinear starts. The list's distances and energies, per Mn, are from rougher runs with fewer k-points, on the structure relaxed from parallel spins. With the two compared states relaxed and with the full k-points, this state lies 65 meV per Mn below parallel spins. The list leaves out further states, from +2.6 up."]}}